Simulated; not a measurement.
{"what": "Exchange of hydroxide, oxide or water for Cl⁻, and a proton, to give Ge(IV) with 2 × chloride, at a net charge of −2", "ligand": {"name": "chloride", "as_a_neutral_molecule": "HCl", "SMILES_without_its_movable_protons,_and_with_its_donors_numbered": "[Cl-:1]"}, "about": "An equilibrium in water at 25 °C and infinite dilution, of the sort that decides what wet etches, cleans and polishes dissolve and keep in solution. A complex here has one central atom, and is given in its lowest form found, with whatever number of bound waters that has. Ions and ligands are crossed to fill series, so many of these species would really precipitate, polymerise or react further, or form too slowly to be seen, and none of that is considered.", "series": ["Exchange of hydroxide, oxide or water for Cl⁻, and a proton, to give M(IV) with 2 × chloride, at a net charge of −2", "Exchange of hydroxide, oxide or water for L, with a charge of −1, and a proton, to give Ge(IV) with 2 × L, at a net charge of −2", "Exchange of hydroxide, oxide or water for Cl⁻, and a proton, to give Ge(IV) with n × chloride, at a net charge of −2", "Exchange of hydroxide, oxide or water for Cl⁻, and a proton, to give Ge(IV) with 2 × chloride, at a net charge of q"], "method": "The learned potential OrbMol-v2, with a cheap continuum and corrections from DFT, searched the number of bound waters, the donors, the protons' places, the shape and the conformation. The lowest forms were then relaxed in B3LYP-D4 by PySCF, in C-PCM water with SMD's radii, with def2-SVP on H to F, def2-TZVP on heavier atoms (less the main groups' f functions), and diffuse functions on N, chalcogens and halogens.", "no_result": "No stable form of Ge(IV) with 1 × chloride, at a net charge of −2, was found. As DFT relaxed it: in 6 attempts, a ligand came off the centre. That doesn't show that there is none. No stable form of Ge(IV) with 2 × chloride, at a net charge of −2, was found. As DFT relaxed it: in 6 attempts, a ligand came off the centre. That doesn't show that there is none.", "run_times": ["a search by a learned potential (OrbMol-v2, with a cheap continuum), with single points by B3LYP-D4 in C-PCM water in PySCF, 3 runs (3 to 12 atoms): 18 to 80 s each on 8 vCPUs (AMD EPYC).", "relaxation of the likeliest forms by B3LYP-D4 in C-PCM water, in PySCF, 2 runs (11 to 12 atoms): 158 to 179 s each on 8 vCPUs (AMD EPYC, Intel Xeon).", "a search by a learned potential (OrbMol-v2, with a cheap continuum), with single points and forces by B3LYP-D4 in C-PCM water in PySCF, 2 runs (11 to 12 atoms): 113 to 127 s each on 8 vCPUs (AMD EPYC).", "relaxation of the likeliest forms by B3LYP-D4 in C-PCM water, in PySCF (3 atoms): 17 s on 4 vCPUs (AMD EPYC).", "vibrations by B3LYP-D4 in C-PCM water, in PySCF (3 atoms): 5 s on 4 vCPUs (AMD EPYC).", "def2-TZVPD single points in PySCF, in four functionals in SMD water, and in ωB97M-V also in C-PCM and a vacuum, 2 runs (1 to 3 atoms): 9 to 11 s each on 4 vCPUs (AMD EPYC).", "single point by B3LYP-D4 in C-PCM water, in PySCF (1 atoms): 11 s on 4 vCPUs (AMD EPYC).", "a search of outer waters by a learned potential (OrbMol-v2, with a cheap continuum), 3 runs (37 atoms): 419 to 477 s each on 32 vCPUs (AMD EPYC).", "relaxation with outer waters by B3LYP-D4 in C-PCM water, in PySCF, 3 runs (37 atoms): 310 to 744 s each on 16 vCPUs (AMD EPYC, Intel Xeon).", "vibrations with outer waters by B3LYP-D4 in C-PCM water, in PySCF, 3 runs (37 atoms): 642 to 925 s each on 32 vCPUs (AMD EPYC).", "def2-TZVPD single points in PySCF, in three functionals in SMD water, 3 runs (37 atoms): 535 to 639 s each on 8 vCPUs (AMD EPYC, Intel Xeon)."]}